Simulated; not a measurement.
{"property": "wetting of a surface by a metal: the energies of its first pseudomorphic layers", "metal": "Cu", "substrate": "monolayer h-BN", "series": ["Whole layers on monolayer h-BN, by the metal", "Whole layers of Cu, by the substrate"], "slab": "It's one free-standing layer. Its cell has 2 atoms.", "method": "Plane-wave PAW DFT, with a dipole correction, a 19×19 k-mesh and 0.15 eV of Gaussian smearing, from which the energies are extrapolated to none. r²SCAN+rVV10 (cutoff 510 eV) chose the structures. PBEsol (510 eV) and rev-vdW-DF2 (510 eV) relaxed those again wherever they give a value, with no wider search. Each of these has its own lattice constant. In the DFT code each final energy had a search for lower electronic states with collinear spins, which doesn't try every magnetic order. There is no spin–orbit, zero-point or thermal term, and no vibrations were calculated. The free atom is in each method's lowest state, which needn't be the real atom's.", "search": "Each layer has one atom in the face's smallest cell. It was relaxed from several symmetric places on each of the lowest stacks so far. Each method then relaxed the best again from a shifted start with no symmetry, while the other places may be saddles. Structures in which the metal tears the sheet weren't searched for, and can lie lower. The face's smallest cell allows nothing with a longer period, such as a slightly denser or looser layer, a dislocation, a ripple, or an alloy or antiferromagnetic order within a layer, any of which could lie lower. The clean face is unreconstructed too, which favours wetting where the real one reconstructs.", "definitions": "A layer's energy is the best stack's with it less the best without it, for each atom, over the unstrained bulk metal. If the first is negative, a whole layer is lower than large islands on this bare surface, so the metal wets it in equilibrium. If it's positive, this pseudomorphic layer alone doesn't wet.", "known_errors": "This method missed our own mark against measurements. In r²SCAN+rVV10 the first layer's sign gave the observed growth in 29 of 35 pairs, and wrongly said 'wets' in 1 and 'does not wet' in 5, while guessing that metals alone are wetted gets 29. Most of the latter misses are cobalt's. Real growth needn't be in equilibrium, and no nitride or carbide was among those pairs. On twelve of their own faces, metals' layers, which should be zero, were within 0.04 eV of it (about 1% of their cohesive energies). The smallest cell can hold a layer that isn't stable. ", "layers'_energies_over_the_bulk_metal_eV": {"layer 1": {"r²SCAN+rVV10": 0.94, "PBEsol": 0.94, "rev-vdW-DF2": 0.78}, "layer 2": {"r²SCAN+rVV10": 0.17, "PBEsol": 0.14, "rev-vdW-DF2": 0.17}, "layer 3": {"r²SCAN+rVV10": -0.02, "PBEsol": -0.02, "rev-vdW-DF2": 0.0}}, "agreement_on_the_sign": {"layer 1": "all 3 methods agree", "layer 2": "all 3 methods agree", "layer 3": "too close to tell, as a value is within 0.04 eV of zero"}, "first_layer's_change_of_the_surface_energy_J_per_m2": {"r²SCAN+rVV10": 2.79, "PBEsol": 2.79, "rev-vdW-DF2": 2.3}, "first_layer's_binding_against_free_atoms_eV": {"r²SCAN+rVV10": 3.19, "PBEsol": 3.13, "rev-vdW-DF2": 2.81}, "free_atom's_unpaired_electrons": {"r²SCAN+rVV10": 1.0, "PBEsol": 1.0, "rev-vdW-DF2": 1.0}, "bulk_metal_cohesive_energy_eV": {"r²SCAN+rVV10": 4.14, "PBEsol": 4.08, "rev-vdW-DF2": 3.6}, "in_r²SCAN+rVV10": {"surface_cell_ang": [[2.5, 0.0], [1.25, 2.165]], "bulk_metal": "fcc, with a = 3.561 Å", "principal_strains_of_the_layers_percent": {"against its own fcc (111)": [-0.7, -0.7]}, "clean_slab": {"highest_filled_and_lowest_empty_level_on_the_mesh_from_the_vacuum_eV": [-6.09, -0.84]}, "with 1 layer": {"neighbours_beneath_from_the_first_layer_up": ["1 N at 3.19 Å, 2 B at 3.49 Å and 1 B at 3.50 Å, and straight above N at a depth of 3.19 Å"], "top_layer's_other_places_over_this_one_eV": {"1 B at 3.36 Å, 2 N at 3.50 Å, 2 B at 3.74 Å and 1 N at 3.87 Å": 0.01}, "bader_charges_from_the_first_layer_up_e": [0.0], "Hirshfeld_moments_from_the_first_layer_up_muB": [0.0], "top_layer's_d_band_centre_within_-10_to_8_eV_of_the_Fermi_level_eV": -1.97, "work_function_eV": 4.81, "atoms_ang": ["B 0.002 -0.002 1.588", "N 1.252 0.720 1.580", "Cu 1.245 0.724 4.772"]}, "with 2 layers": {"neighbours_beneath_from_the_first_layer_up": ["1 N at 3.19 Å, 2 B at 3.49 Å and 1 B at 3.50 Å, and straight above N at a depth of 3.19 Å", "3 Cu at 2.50 Å"], "bader_charges_from_the_first_layer_up_e": [0.0, 0.0], "Hirshfeld_moments_from_the_first_layer_up_muB": [0.0, 0.0], "top_layer's_d_band_centre_within_-10_to_8_eV_of_the_Fermi_level_eV": -2.6, "work_function_eV": 4.95, "atoms_ang": ["B 0.001 0.000 1.589", "N 1.251 0.721 1.581", "Cu 1.246 0.724 4.772", "Cu 2.496 1.445 6.811"]}, "with 3 layers": {"neighbours_beneath_from_the_first_layer_up": ["1 N at 3.15 Å and 3 B at 3.46 Å, and straight above N at a depth of 3.15 Å", "3 Cu at 2.50 Å", "3 Cu at 2.50 Å, and straight above B at a depth of 7.22 Å"], "bader_charges_from_the_first_layer_up_e": [-0.02, 0.05, -0.02], "Hirshfeld_moments_from_the_first_layer_up_muB": [0.0, 0.0, 0.0], "top_layer's_d_band_centre_within_-10_to_8_eV_of_the_Fermi_level_eV": -2.63, "work_function_eV": 4.96, "atoms_ang": ["B 0.120 0.073 1.638", "N 1.370 0.794 1.630", "Cu 1.375 0.795 4.781", "Cu 2.625 1.516 6.818", "Cu 3.875 2.238 8.857"]}}, "run_times": ["r²SCAN+rVV10 scan of a sheet's lattice constant in the DFT code (2 atoms): 7 s on 8 vCPUs (AMD EPYC).", "r²SCAN+rVV10 relaxation of a clean slab (2 atoms): 11 s on 16 vCPUs (AMD EPYC).", "r²SCAN+rVV10 relaxation of whole layers, with the search for lower states, in the DFT code, 17 runs (3 to 5 atoms): 32 to 71 s each on 8 vCPUs (AMD EPYC).", "r²SCAN+rVV10 relaxation of whole layers from a shifted start, with no symmetry, in the DFT code, 3 runs (3 to 5 atoms): 11 to 17 s each on 8 vCPUs (AMD EPYC).", "PBEsol scan of a sheet's lattice constant in the DFT code (2 atoms): 7 s on 8 vCPUs (AMD EPYC).", "PBEsol relaxation of a clean slab (2 atoms): 3 s on 16 vCPUs (AMD EPYC).", "PBEsol relaxation of whole layers, with the search for lower states, in the DFT code, 3 runs (3 to 5 atoms): 22 to 30 s each on 8 vCPUs (AMD EPYC).", "PBEsol relaxation of whole layers from a shifted start, with no symmetry, in the DFT code, 3 runs (3 to 5 atoms): 10 to 13 s each on 8 vCPUs (AMD EPYC).", "rev-vdW-DF2 scan of a sheet's lattice constant in the DFT code (2 atoms): 8 s on 8 vCPUs (AMD EPYC).", "rev-vdW-DF2 relaxation of a clean slab (2 atoms): 3 s on 16 vCPUs (AMD EPYC).", "rev-vdW-DF2 relaxation of whole layers, with the search for lower states, in the DFT code, 3 runs (3 to 5 atoms): 20 to 51 s each on 8 vCPUs (AMD EPYC).", "rev-vdW-DF2 relaxation of whole layers from a shifted start, with no symmetry, in the DFT code, 3 runs (3 to 5 atoms): 11 to 21 s each on 8 vCPUs (AMD EPYC).", "r²SCAN+rVV10 single point of a clean slab, with the search for lower states, in the DFT code (2 atoms): 10 s on 16 vCPUs (AMD EPYC).", "r²SCAN+rVV10 states of a free atom in the DFT code (1 atoms): 30 s on 8 vCPUs (AMD EPYC).", "r²SCAN+rVV10 relaxation of a bulk metal in the DFT code (1 atoms): 10 s on 8 vCPUs (AMD EPYC).", "PBEsol single point of a clean slab, with the search for lower states, in the DFT code (2 atoms): 9 s on 16 vCPUs (AMD EPYC).", "PBEsol states of a free atom in the DFT code (1 atoms): 11 s on 8 vCPUs (AMD EPYC).", "PBEsol relaxation of a bulk metal in the DFT code (1 atoms): 8 s on 8 vCPUs (AMD EPYC).", "rev-vdW-DF2 single point of a clean slab, with the search for lower states, in the DFT code (2 atoms): 11 s on 16 vCPUs (AMD EPYC).", "rev-vdW-DF2 states of a free atom in the DFT code (1 atoms): 20 s on 8 vCPUs (AMD EPYC).", "rev-vdW-DF2 relaxation of a bulk metal in the DFT code (1 atoms): 8 s on 8 vCPUs (AMD EPYC)."]}